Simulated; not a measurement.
{"formula": "LaCm2N3", "space_group": "C2/m", "property": "band gap", "method": {"name": "HSE06, without phonons or spin–orbit coupling", "program": "dft"}, "notes": ["HSE06 exaggerates a metal's splitting of the spins, and can make a half-metal of one that really has no such gap, or no moments.", "The calculation keeps the crystal's symmetry, so it could miss a gap that needs orbitals or charges to order, or atoms to pair.", "The remaining notes are on the crystal's structure and ground state.", "Nearly all the compounds of Cm from which the hull is built are copies of like elements' compounds, so a missing competing phase is likelier than usual.", "r²SCAN can choose the wrong magnetic order in a metal."], "caution": "Some of these results are doubtful; see the notes after them.", "values": {"band_gap_eV": 0.0, "gap_of_one_spin_eV": 1.62}, "structure": {"cell": {"a": 6.275, "b": 10.87, "c": 6.28, "beta": 109.44}, "sites": [["La", "4g", 0, 0.333, 0], ["Cm", "2a", 0, 0, 0], ["Cm", "2d", 0, 0.5, 0.5], ["Cm", "4h", 0, 0.1648, 0.5], ["N", "4i", 0.2387, 0, 0.7414], ["N", "8j", 0.2479, 0.1622, 0.2568]], "relaxed_in": "r²SCAN", "starting_structure": "a guess, made by putting other elements into another crystal's structure, with its cell estimated from like compounds, by learned potentials and a fit to DFT's volumes"}, "ground_state": {"method": "r²SCAN", "program": "dft", "energy_above_hull_meV_per_atom": 22, "band_gap_eV": 0.0, "band_gap_with_spin_orbit_eV": 0.0, "magnetic_order": "ferromagnetic"}, "notes_on_the_results": {"notes": ["The valence and conduction bands overlap, by at least 0.40 eV.", "It is a half-metal in HSE06: the minority spin has a gap of 1.62 eV, with the Fermi level about 1.1 eV above the gap's lower edge.", "In r²SCAN it isn't a half-metal.", "The remaining notes are on the crystal's structure and ground state.", "The ground state's bands, in r²SCAN, touch or overlap only slightly, and that functional can close a real gap."], "on_the_method": {"known_error": "In our tests HSE06 and r²SCAN disagreed on which magnets are half-metals, as on Co₂MnSi and Co₂FeSi, and we have no test of one spin's gap against measurement."}}, "run_times": {"this_property": ["HSE06 single point with band energies, 2 runs (12 atoms, 80 k-points, bands at 5 k-points, spin-polarised): 9.1 to 11 min each on 16 vCPUs (Intel Xeon).", "PBEsol+U single point, 3 runs (12 atoms, 18 k-points, spin-polarised): 13 to 15 s each on 4 vCPUs (Intel Xeon), summing to 42 s.", "PBEsol+U search for the lowest filling of the orbitals (12 atoms, 18 k-points, spin-polarised, light settings): 15 s on 4 vCPUs (Intel Xeon).", "Together these used 5.3 vCPU-hours."]}}